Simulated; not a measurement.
{"property": "local vibrational modes of a defect", "host": "wurtzite AlN", "formula": "AlN", "defect": "B on a site of Al paired with a vacancy of Al", "symbol": "B_Al–v_Al", "charge": "-2", "space_group_of_the_host": "P6_3mc", "series": ["Local modes of B on a site of Al paired with another defect, in wurtzite AlN", "Local modes of B_Al–v_Al in wurtzite AlN, by charge", "Local modes of B_Al–v_Al(-2) across hosts"], "method": "Every value is calculated by DFT, and not measured, in the plane-wave PAW program VASP 6.6.1, and is in the meta-GGA r²SCAN unless it's under another method's name. The cell has 72 sites, on the lattice of r²SCAN in our DFT code, with one mean-value k-point, a cutoff of 500 eV and the PAW files Al, B_GW and N_GW_new. Its charge has a uniform background, and its forces no correction for that. Each run began with a rough one in PBEsol, from neutral atoms, whose mismatch in charge can set off a BRMIX warning there. The form and spin that it starts from were the lowest at this charge in HSE06, in a search of many sites, shapes and spins in our DFT code, on an earlier build, in which this charge is stable for some Fermi levels. That leaves out states whose carrier spreads into the host's bands. Such a search misses a lower form in about 4% of cases. r²SCAN relaxed that start, and moved the light atom (B#1) by ±0.02 Å along three axes. The other force constants began as the perfect supercell's in r²SCAN, with guessed springs for new bonds. Those that a local mode needs were then calculated, by further moves along it, until at least 95% of it lay along calculated moves. That analysis is by our own code. To compare methods, the screened hybrid HSE06 and the GGAs PBEsol and RPBE were each set to relax the defect in that cell, and to move one light atom there along its stiffest axis. All keep that one lattice. Each method's own would change its values. There is no dispersion term, spin–orbit coupling, temperature or zero-point expansion of the lattice.", "lab_check": "For modes of heavier atoms, r²SCAN passed a check against 45 measured lines in semiconductors, with none in an oxide. It found no mode for one. Its harmonic values of the rest were 2.0% off on average and 9% at worst, and its changes between defects in one host were 8% off, with the right sign in 269 of the 270 that were over 3%. HSE06 was about 2% off, and PBEsol and RPBE 3 to 4% too low. Over both H and heavier atoms, 45 isotope shifts were 4.6% off. Most of the measured lines were read in abstracts, reviews and tables, and no mode in a gap of the host's bands was among them.", "known_error": "In 95 defects in oxides, nitrides and other crystals with wide gaps, a cell of about twice this size changed local modes by 0.5% on average and 2.6% at most, but for one that relaxed otherwise. A 2×2×2 k-mesh changed those of about 120 defects by 0.2% on average and 3% at most. Harder PAW files at 950 eV changed 115 defects' modes by 0.5% on average and 7% at most. Moving every atom changed three defects' by at most 0.2%. A mode near a band's edge can count as local in one cell and not in another, and one can be missed if it's weakly localised, above all in a gap, or if it lies mostly on a displaced neighbour. Under 1,000 cm⁻¹ HSE06's values, which come from its forces, are now and then rough. ", "definitions": "A local mode here lies outside the perfect crystal's phonon bands (over 1% above their top, or in a gap and 2.5% clear of them), and has at least 30% of its kinetic energy on the light atoms and their neighbours. The defect's other atoms may have modes of their own, which are given apart, and only where they were calculated and lie over 2% above the bands. The point group is that of the atoms within about 3 Å of the defect, to 0.05 Å. Modes that it makes degenerate are given as one, at their mean, since the cell's shape and its k-points can split them, and can lower the point group too. Wavenumbers are harmonic unless they're called anharmonic, and are for each element's commonest isotope. Whether a mode shows in infrared absorption or Raman scattering isn't calculated. A light atom's force constants and own wavenumbers are with every other atom held, along its three principal axes, and aren't lines of a spectrum. Its quartiles are those of the wavenumbers among which its kinetic energy along that axis is shared once all atoms move. Inside the host's bands these are rough, since they rest mostly on the perfect crystal's force constants, and are no sharp lines. A small v is a vacancy.", "notes": ["PBEsol has no values, as by our test it relaxed to another structure, or put the unpaired electrons elsewhere.", "RPBE has no values, as by our test it relaxed to another structure, or put the unpaired electrons elsewhere."], "structure_in_r²SCAN": {"shape": "One B lies on a 4-fold site of Al, with 4 N at 1.59 to 1.70 Å. A 4-fold site of Al is empty, 3.15 Å from the B.", "point_group": "C1", "atoms_Å": {"B#1": "0.000 0.000 0.000", "N#2": "-1.353 -0.544 -0.622", "N#3": "-0.029 -0.019 1.659", "N#4": "1.339 -0.813 -0.561", "N#5": "-0.018 1.603 -0.561"}, "largest_force_left_eV/Å": 0.008}, "electrons_in_r²SCAN": {"net_spin_μB": 1, "moments_in_the_atoms'_spheres_μB": {"N#2": 0.57, "N#5": 0.07}, "least_gap_within_one_spin_at_the_k_point_eV": 0.5, "energies_of_other_net_spins_above_it_unrelaxed_eV": {"3 μB": 4.58}}, "top_of_the_host's_phonon_bands_in_r²SCAN": "898 cm⁻¹, from the force constants of a perfect cell of 160 sites. Those lack the long-range field of the longest longitudinal optical waves, which may lie higher, or in a gap. Without that field a gap among the optical bands can also close, and a mode in it then isn't listed.", "local_modes": "In r²SCAN none was found about B#1, whose motion is shared among the host's own modes, or only weakly localised.", "light_atoms_in_r²SCAN": [{"atom": "B#1", "neighbours_Å": {"N#2": 1.585, "N#3": 1.659, "N#4": 1.664, "N#5": 1.698}, "principal_axes": [{"axis": "-0.84 -0.28 -0.47", "force_constant_eV/Å²": 20.2, "own_wavenumber_cm⁻¹": 707, "quartiles_cm⁻¹": [560, 730, 860]}, {"axis": "-0.54 0.23 0.81", "force_constant_eV/Å²": 16.1, "own_wavenumber_cm⁻¹": 630, "quartiles_cm⁻¹": [530, 580, 730]}, {"axis": "0.12 -0.93 0.34", "force_constant_eV/Å²": 12.1, "own_wavenumber_cm⁻¹": 547, "quartiles_cm⁻¹": [440, 520, 590]}]}], "own_wavenumber_of_B#1_along_its_stiffest_axis": {"by_method_cm⁻¹": {"r²SCAN": 707, "HSE06": 742}, "methods'_range_as_%_of_their_mean": 4.9}, "bonds_by_method_Å": {"B#1–N#2": {"r²SCAN": 1.585, "HSE06": 1.591}}, "host_crystal": {"primitive_cell_Å": ["3.1071 0.0000 0.0000", "-1.5536 2.6908 0.0000", "0.0000 0.0000 4.9789"], "supercell_matrices": {"72 sites": [[-3, -1, -1], [3, 1, -1], [0, -3, 1]]}}, "run_times": ["r²SCAN relaxation, force constants and local modes, in VASP, in the small cell (71 atoms): 3,481 s on 16 vCPUs (AMD EPYC).", "HSE06 relaxation and displacements, in VASP, in the small cell (71 atoms): 736 s on 32 vCPUs (AMD EPYC).", "PBEsol relaxation and displacements, in VASP, in the small cell (71 atoms): 830 s on 16 vCPUs (AMD EPYC).", "RPBE relaxation and displacements, in VASP, in the small cell (71 atoms): 403 s on 16 vCPUs (AMD EPYC).", "r²SCAN single point at another spin, in VASP, in the small cell (71 atoms): 204 s on 16 vCPUs (AMD EPYC)."]}